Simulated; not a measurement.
{"material": "Pna2₁ MgSiN₂(010) on Fm-3m CaF₂(110)", "family": "junctions of semiconductors and insulators", "design": {"substrate": "CaF2", "film": "MgSiN2", "fit": 1}, "method": "One abrupt interface between two stoichiometric slabs in vacuum, at 0 K, with the film strained to the substrate. Indices are on the axes of each space group's standard setting. Each crystal was relaxed beforehand in r²SCAN+rVV10 in VASP. The learned potential PET-MAD ranked its faces and endings, and with D3 chose the arrangement, and but for magnetic metals and some other magnets set the film's thinning and inner displacements and each slab's far face, which DFT holds as they are. r²SCAN+rVV10 in our DFT code (PAW, 480 eV, dipole correction) relaxed up to 6 Å on each side of the interface, and the same atoms of each slab alone, for up to three pairs of endings. The values are those of the pair with the highest work of separation less the cost of its two cuts, which is the potential's less what the bare slabs gain in DFT. Band edges are those of the unstrained bulk crystals in HSE06, plus any spin–orbit shift from r²SCAN in VASP, lined up by the atoms' potentials in each slab's middle, and followed to the interface along any field there.", "check_against_measurements": {"summary": "The valence offsets were compared with published measurements on 103 pairs, whatever face was measured, and the conduction offsets on 40, many of them derived from measured gaps. They were 0.91 and 0.93 eV off (root mean square). Half of the valence offsets were within 0.38 eV, but 19 missed by over 1 eV, and the worst by 3.9 eV. Sorted afterwards, those with a face that is said to be made neutral by a partly filled plane, or with a warning of a field, did no better than predicting no change, and those with a gap of over 6 eV were about 1.2 eV off. The work and the dipole are unchecked. About a fifth of the library was added after this comparison: most of its magnets, ordered alloys and semimetals, every crystal of over 24 atoms, and those with Pr, Nd or a noble gas.", "properties": {"valence offset": {"bar": "missed, with a mean error in a change of 0.92 eV, against a bar of 0.35 and 1.76 for predicting no change", "least_change_taken_as_resolved": "0.95 eV"}, "conduction offset": {"bar": "missed, with a mean error in a change of 0.70 eV, against a bar of 0.35 and 1.42 for predicting no change", "least_change_taken_as_resolved": "0.95 eV"}}}, "known_limit": "Our DFT code often warns that a k-mesh, which is shifted off Γ, lacks the crystal's symmetry. For 107 bulk crystals with that warning, the HSE06 gaps were within 0.1 eV of VASP's. Its effect on the slabs is untested.", "warnings": ["Nothing tests how far the two crystals would react in time, or whether this interface could be grown. Other faces, endings or oxygen contents can give very different values."], "caution": "Some of these results are doubtful; see the notes after them.", "substrate": {"formula": "CaF2", "space_group": "Fm-3m", "lattice_lengths_A": [5.427, 5.427, 5.427], "face": "(110)", "cells_in_the_ending": 1, "outer_planes_before_relaxing": "CaF₂, CaF₂ at 1.9 Å", "on_the_relaxed_bare_face": "each element's outermost atom lies at a depth of 0.0 Å for F and 0.2 Å for Ca", "hse06_gap_eV": 9.49, "r2scan_rvv10_gap_without_spin_orbit_coupling_eV": 7.94, "spin_orbit_coupling_included": false, "bare_ionisation_energy_eV": 8.77, "bare_electron_affinity_eV": -0.72}, "film": {"formula": "MgSiN2", "space_group": "Pna2_1", "lattice_lengths_A": [5.261, 6.445, 4.974], "face": "(010)", "cells_in_the_ending": 1, "outer_planes_before_relaxing": "MgSiN, N at 0.4 Å, MgSiN at 1.7 Å, N at 2.0 Å", "on_the_relaxed_bare_face": "each element's outermost atom lies at a depth of 0.0 Å for N, 0.2 Å for Mg and 0.5 Å for Si", "note": "The lattice lengths are the unstrained crystal's, and the bare levels the strained film's.", "hse06_gap_eV": 5.59, "r2scan_rvv10_gap_without_spin_orbit_coupling_eV": 4.77, "spin_orbit_coupling_included": false, "bare_ionisation_energy_eV": 6.64, "bare_electron_affinity_eV": 1.06}, "fit": "3 cells of MgSiN₂(010) on 4 of CaF₂(110), with [100] along [001], in 83.3 Å² and 264 atoms; the film is strained by +3.1% and +2.9% in the plane and −2.1% along its normal", "values": {"valence_offset_eV": 4.21, "conduction_offset_eV": 0.31, "work_of_separation_J_per_m2": 1.25, "shortest_distance_across_A": 1.7, "interface_dipole_eV": 2.08, "alignment": "staggered (type II), with the lower conduction edge in CaF₂ and the higher valence edge in MgSiN₂"}, "standard_errors": {"work_of_separation_J_per_m2": 0.09, "valence_offset_eV": 0.22, "conduction_offset_eV": 0.22, "interface_dipole_eV": 0.21, "shortest_distance_across_A": 0.01}, "definitions": {"valence_offset_eV": "The film's valence edge less the substrate's.", "conduction_offset_eV": "The film's conduction edge less the substrate's.", "work_of_separation_J_per_m2": "The energy to part the interface into two relaxed slabs, with the film still strained.", "shortest_distance_across_A": "The shortest distance between an atom of the substrate and one of the film.", "interface_dipole_eV": "How far joining raises the film's levels against the substrate's, from where a common vacuum level puts them.", "standard_errors": "Rough allowances for tied endings, a field in a slab, charge in r²SCAN's bands or a semimetal's gap on the k-mesh. They aren't statistical, and leave out the method's own error."}, "search": ["the learned potential PET-MAD, with D3's dispersion, relaxed 32 placings of 2 pairs of endings, and has a work of separation of 1.44 J/m² for this one", "CaF₂ ends, before relaxing and in one cell of its face, in CaF₂, CaF₂ at 1.9 Å", "MgSiN₂ ends, before relaxing and in one cell of its face, in MgSiN, N at 0.4 Å, MgSiN at 1.7 Å, N at 2.0 Å"], "other_endings": ["in the same DFT with MgSiN₂ ending in another arrangement of the same planes, which ranks 0.00 J/m² behind: valence offset +3.78 eV, conduction offset −0.12 eV, dipole +1.66 eV and work of separation 1.07 J/m², with a bare ionisation energy of 6.65 eV for MgSiN₂ and Si–F nearest across (its joined cell's furthest atom, of F, moved 2.09 Å; less sure, for a rearranged joined cell and the start of a reaction or of mixing)", "another pair of endings ties with the first, in this ranking or in the potential's alone, so its values could have come first"], "bonding": "shortest distance across 1.70 Å (Si–F, the film's atom first); contacts within 1.17 times their covalent radii and 0.7 Å of both atoms' shortest: Si–F 2.4 per nm² at 1.70–1.74 Å, Mg–F 3.6 per nm² at 1.93–2.07 Å, N–Ca 4.8 per nm² at 2.31–2.57 Å", "structure": {"cell_A": [[0.0, 5.427, 0.0], [-15.349, 0.0, 0.0], [0.0, 0.0, 50.4]], "symbols": "Ca F F Ca F F Ca F F Ca F F Ca F F Ca F F Ca F F Ca F F Ca F F Ca F F Ca F F Ca F F Ca F F Ca F F Ca F F Ca F F Ca F F Ca F F Ca F F Ca F F Ca F F Ca F F Ca F F Ca F F Ca F F Ca F F Ca F F Ca F F Ca F F Ca F F Ca F F Ca F F Ca F F Ca F F Ca F F Ca F F Ca F F Ca F F Ca F F Ca F F N Mg Si N N Si Mg N N Mg Si N N Si Mg N N Mg Si N N Si Mg N N Mg Si N N Si Mg N N Mg Si N N Si Mg N N Mg Si N N Si Mg N N Mg Si N N Si Mg N N Mg Si N N Si Mg N N Mg Si N N Si Mg N N Mg Si N N Si Mg N N Mg Si N N Si Mg N N Mg Si N N Si Mg N N Mg Si N N Si Mg N N Mg Si N N Si Mg N N Mg Si N N Si Mg N N Mg Si N N Si Mg N N Mg Si N N Si Mg N N Mg Si N N Si Mg N", "substrate_atoms": 120, "positions_from_the_learned_potential_A": [[-9.59, 2.71, 6.93], [-11.51, 4.0, 6.75], [-11.51, 1.43, 6.74], [-11.51, 5.43, 8.6], [-9.59, 1.35, 8.71], [-9.59, 4.08, 8.71], [-9.59, 2.71, 10.63], [-11.51, 4.07, 10.59], [-11.51, 1.35, 10.59], [-11.51, 0.0, 12.52], [-9.59, 1.36, 12.52], [-9.59, 4.07, 12.52], [-9.59, 2.71, 14.44], [-11.51, 4.07, 14.44], [-11.51, 1.36, 14.44], [-11.51, 0.0, 16.36], [-9.59, 1.36, 16.36], [-9.59, 4.07, 16.36], [-9.59, 2.71, 18.28], [-11.51, 4.07, 18.28], [-11.51, 1.36, 18.28], [-11.55, 0.01, 20.17], [-9.6, 1.38, 20.28], [-9.53, 4.09, 20.19], [-9.71, 2.82, 22.06], [-11.54, 4.07, 22.09], [-11.58, 1.43, 22.28], [-11.06, 5.38, 23.9], [-9.65, 1.78, 24.31], [-9.07, 5.02, 22.74], [-5.75, 2.71, 6.93], [-7.67, 4.0, 6.75], [-7.67, 1.43, 6.74], [-7.67, 5.43, 8.6], [-5.75, 1.35, 8.71], [-5.75, 4.08, 8.71], [-5.76, 2.71, 10.63], [-7.67, 4.07, 10.59], [-7.67, 1.35, 10.59], [-7.67, 0.0, 12.52], [-5.76, 1.36, 12.52], [-5.76, 4.07, 12.52], [-5.76, 2.71, 14.44], [-7.67, 4.07, 14.44], [-7.67, 1.36, 14.44], [-7.67, 0.0, 16.36], [-5.76, 1.36, 16.36], [-5.76, 4.07, 16.36], [-5.76, 2.71, 18.28], [-7.67, 4.07, 18.28], [-7.67, 1.36, 18.28], [-7.68, 0.07, 20.19], [-5.82, 1.42, 20.23], [-5.79, 4.12, 20.22], [-5.53, 2.86, 22.05], [-6.11, 5.03, 22.83], [-7.61, 2.12, 22.27], [-7.45, 0.92, 24.15], [-5.27, 1.86, 24.32], [-7.87, 4.37, 24.95], [-1.92, 2.71, 6.93], [-3.83, 4.0, 6.75], [-3.83, 1.43, 6.74], [-3.84, 5.43, 8.6], [-1.92, 1.35, 8.71], [-1.92, 4.08, 8.71], [-1.92, 2.71, 10.63], [-3.84, 4.07, 10.59], [-3.84, 1.35, 10.59], [-3.84, 0.0, 12.52], [-1.92, 1.36, 12.52], [-1.92, 4.07, 12.52], [-1.92, 2.71, 14.44], [-3.84, 4.07, 14.44], [-3.84, 1.36, 14.44], [-3.84, 0.0, 16.36], [-1.92, 1.36, 16.36], [-1.92, 4.07, 16.36], [-1.92, 2.71, 18.28], [-3.84, 4.07, 18.28], [-3.84, 1.36, 18.28], [-3.82, 5.42, 20.14], [-1.92, 1.28, 20.15], [-1.91, 4.01, 20.21], [-1.87, 2.51, 22.05], [-3.62, 4.03, 22.21], [-3.89, 1.34, 21.99], [-4.08, 0.0, 23.92], [-2.0, 1.11, 23.77], [-2.41, 4.26, 24.75], [-13.43, 2.71, 6.93], [-15.35, 4.0, 6.75], [-15.35, 1.43, 6.74], [-15.35, 5.43, 8.6], [-13.43, 1.35, 8.71], [-13.43, 4.08, 8.71], [-13.43, 2.71, 10.63], [-15.35, 4.07, 10.59], [-15.35, 1.35, 10.59], [0.0, 0.0, 12.52], [-13.43, 1.36, 12.52], [-13.43, 4.07, 12.52], [-13.43, 2.71, 14.44], [0.0, 4.07, 14.44], [-15.35, 1.36, 14.44], [-15.35, 0.0, 16.36], [-13.43, 1.36, 16.36], [-13.43, 4.07, 16.36], [-13.43, 2.71, 18.28], [-15.35, 4.07, 18.28], [0.0, 1.36, 18.28], [-15.33, 5.4, 20.14], [-13.37, 1.38, 20.23], [-13.47, 4.06, 20.29], [-13.51, 2.75, 22.28], [-0.11, 3.96, 22.26], [-15.28, 1.25, 22.0], [-0.06, 5.33, 24.04], [-14.38, 1.83, 24.34], [-13.17, 4.53, 24.07], [-7.85, 4.77, 43.66], [-12.16, 1.15, 43.49], [-9.39, 4.99, 43.2], [-10.14, 1.09, 43.25], [-10.1, 3.83, 42.14], [-9.61, 2.13, 41.95], [-12.19, 3.96, 41.97], [-7.86, 2.03, 41.77], [-10.42, 1.51, 40.52], [-9.68, 4.98, 40.34], [-12.18, 1.39, 40.35], [-7.52, 5.1, 40.17], [-7.52, 2.39, 38.97], [-12.18, 4.1, 38.78], [-9.67, 2.26, 38.76], [-10.43, 4.2, 38.6], [-7.88, 4.75, 37.38], [-12.23, 1.27, 37.22], [-9.62, 4.86, 37.2], [-10.08, 1.14, 37.02], [-10.08, 3.85, 35.81], [-9.62, 2.14, 35.63], [-12.23, 3.98, 35.61], [-7.88, 2.04, 35.44], [-10.43, 1.49, 34.23], [-9.67, 4.97, 34.06], [-12.18, 1.39, 34.04], [-7.52, 5.1, 33.86], [-7.52, 2.39, 32.65], [-12.18, 4.1, 32.47], [-9.67, 2.26, 32.45], [-10.43, 4.2, 32.29], [-7.88, 4.75, 31.07], [-12.23, 1.26, 30.92], [-9.62, 4.86, 30.88], [-10.08, 1.14, 30.7], [-10.08, 3.87, 29.48], [-9.61, 2.15, 29.31], [-12.24, 3.97, 29.35], [-7.86, 2.02, 29.15], [-10.42, 1.53, 27.9], [-9.63, 5.05, 27.69], [-12.17, 1.42, 27.77], [-7.53, 5.09, 27.54], [-7.52, 2.35, 26.38], [-12.03, 4.0, 26.52], [-9.62, 2.48, 26.14], [-10.52, 4.32, 25.97], [-12.96, 4.77, 43.66], [-1.92, 1.15, 43.49], [-14.51, 4.99, 43.2], [-15.25, 1.09, 43.25], [-15.22, 3.83, 42.14], [-14.73, 2.13, 41.95], [-1.96, 3.96, 41.97], [-12.98, 2.03, 41.77], [-0.19, 1.51, 40.52], [-14.79, 4.98, 40.34], [-1.94, 1.39, 40.35], [-12.63, 5.1, 40.17], [-12.64, 2.39, 38.97], [-1.95, 4.1, 38.78], [-14.79, 2.26, 38.76], [-0.2, 4.2, 38.6], [-12.99, 4.75, 37.38], [-2.0, 1.27, 37.22], [-14.74, 4.86, 37.2], [-15.19, 1.14, 37.02], [-15.19, 3.85, 35.81], [-14.74, 2.14, 35.63], [-2.0, 3.98, 35.61], [-12.99, 2.04, 35.44], [-0.2, 1.49, 34.23], [-14.79, 4.97, 34.06], [-1.95, 1.39, 34.04], [-12.63, 5.1, 33.86], [-12.63, 2.39, 32.65], [-1.95, 4.1, 32.47], [-14.79, 2.26, 32.45], [-0.2, 4.2, 32.29], [-12.99, 4.75, 31.07], [-1.98, 1.25, 30.92], [-14.75, 4.85, 30.88], [-15.19, 1.13, 30.71], [-15.2, 3.85, 29.51], [-14.75, 2.14, 29.31], [-2.03, 3.96, 29.28], [-12.98, 2.03, 29.19], [-0.19, 1.5, 27.91], [-14.82, 5.0, 27.74], [-1.96, 1.38, 27.73], [-12.69, 5.15, 27.59], [-12.64, 2.45, 26.49], [-1.81, 3.96, 26.33], [-14.67, 2.42, 26.14], [-0.18, 4.2, 26.07], [-2.73, 4.77, 43.66], [-7.04, 1.15, 43.49], [-4.28, 4.99, 43.2], [-5.02, 1.09, 43.25], [-4.99, 3.83, 42.14], [-4.5, 2.13, 41.95], [-7.08, 3.96, 41.97], [-2.75, 2.03, 41.77], [-5.31, 1.51, 40.52], [-4.56, 4.98, 40.34], [-7.06, 1.39, 40.35], [-2.4, 5.1, 40.17], [-2.41, 2.39, 38.97], [-7.06, 4.1, 38.78], [-4.56, 2.26, 38.76], [-5.32, 4.2, 38.6], [-2.76, 4.75, 37.38], [-7.11, 1.27, 37.22], [-4.51, 4.86, 37.2], [-4.96, 1.14, 37.02], [-4.96, 3.85, 35.81], [-4.51, 2.14, 35.63], [-7.11, 3.98, 35.61], [-2.76, 2.04, 35.44], [-5.32, 1.49, 34.23], [-4.56, 4.97, 34.06], [-7.06, 1.39, 34.04], [-2.4, 5.1, 33.86], [-2.4, 2.39, 32.65], [-7.06, 4.1, 32.47], [-4.56, 2.26, 32.45], [-5.32, 4.2, 32.29], [-2.76, 4.75, 31.07], [-7.1, 1.26, 30.9], [-4.51, 4.86, 30.88], [-4.98, 1.14, 30.71], [-4.95, 3.85, 29.49], [-4.49, 2.14, 29.32], [-7.1, 3.97, 29.3], [-2.75, 1.99, 29.19], [-5.3, 1.51, 27.91], [-4.53, 5.01, 27.68], [-7.04, 1.37, 27.73], [-2.43, 5.11, 27.51], [-2.51, 2.41, 26.49], [-6.91, 4.0, 26.29], [-4.55, 2.45, 26.14], [-5.31, 4.32, 25.93]], "relaxed_positions_A": [[-9.59, 2.71, 6.93], [-11.51, 4.0, 6.75], [-11.51, 1.43, 6.74], [-11.51, 5.43, 8.6], [-9.59, 1.35, 8.71], [-9.59, 4.08, 8.71], [-9.59, 2.71, 10.63], [-11.51, 4.07, 10.59], [-11.51, 1.35, 10.59], [-11.51, 0.0, 12.52], [-9.59, 1.36, 12.52], [-9.59, 4.07, 12.52], [-9.59, 2.71, 14.44], [-11.51, 4.07, 14.44], [-11.51, 1.36, 14.44], [-11.51, 0.0, 16.36], [-9.59, 1.36, 16.36], [-9.59, 4.07, 16.36], [-9.59, 2.71, 18.28], [-11.51, 4.07, 18.28], [-11.51, 1.36, 18.28], [-11.54, 0.02, 20.19], [-9.6, 1.39, 20.25], [-9.52, 4.08, 20.15], [-9.7, 2.81, 22.05], [-11.52, 4.06, 22.04], [-11.58, 1.43, 22.21], [-11.06, 5.39, 23.86], [-9.63, 1.77, 24.23], [-9.06, 5.04, 22.61], [-5.75, 2.71, 6.93], [-7.67, 4.0, 6.75], [-7.67, 1.43, 6.74], [-7.67, 5.43, 8.6], [-5.75, 1.35, 8.71], [-5.75, 4.08, 8.71], [-5.76, 2.71, 10.63], [-7.67, 4.07, 10.59], [-7.67, 1.35, 10.59], [-7.67, 0.0, 12.52], [-5.76, 1.36, 12.52], [-5.76, 4.07, 12.52], [-5.76, 2.71, 14.44], [-7.67, 4.07, 14.44], [-7.67, 1.36, 14.44], [-7.67, 0.0, 16.36], [-5.76, 1.36, 16.36], [-5.76, 4.07, 16.36], [-5.76, 2.71, 18.28], [-7.67, 4.07, 18.28], [-7.67, 1.36, 18.28], [-7.68, 0.09, 20.3], [-5.81, 1.41, 20.2], [-5.8, 4.11, 20.18], [-5.54, 2.88, 22.05], [-6.11, 5.06, 22.73], [-7.6, 2.08, 22.2], [-7.42, 0.94, 24.16], [-5.27, 1.87, 24.24], [-7.86, 4.35, 24.83], [-1.92, 2.71, 6.93], [-3.83, 4.0, 6.75], [-3.83, 1.43, 6.74], [-3.84, 5.43, 8.6], [-1.92, 1.35, 8.71], [-1.92, 4.08, 8.71], [-1.92, 2.71, 10.63], [-3.84, 4.07, 10.59], [-3.84, 1.35, 10.59], [-3.84, 0.0, 12.52], [-1.92, 1.36, 12.52], [-1.92, 4.07, 12.52], [-1.92, 2.71, 14.44], [-3.84, 4.07, 14.44], [-3.84, 1.36, 14.44], [-3.84, 0.0, 16.36], [-1.92, 1.36, 16.36], [-1.92, 4.07, 16.36], [-1.92, 2.71, 18.28], [-3.84, 4.07, 18.28], [-3.84, 1.36, 18.28], [-3.82, 5.42, 20.16], [-1.92, 1.3, 20.14], [-1.91, 4.02, 20.16], [-1.87, 2.55, 22.06], [-3.63, 4.06, 22.15], [-3.89, 1.39, 21.95], [-4.07, 0.0, 23.91], [-2.0, 1.06, 23.65], [-2.38, 4.21, 24.63], [-13.43, 2.71, 6.93], [-15.35, 4.0, 6.75], [-15.35, 1.43, 6.74], [-15.35, 5.43, 8.6], [-13.43, 1.35, 8.71], [-13.43, 4.08, 8.71], [-13.43, 2.71, 10.63], [-15.35, 4.07, 10.59], [-15.35, 1.35, 10.59], [0.0, 0.0, 12.52], [-13.43, 1.36, 12.52], [-13.43, 4.07, 12.52], [-13.43, 2.71, 14.44], [0.0, 4.07, 14.44], [-15.35, 1.36, 14.44], [-15.35, 0.0, 16.36], [-13.43, 1.36, 16.36], [-13.43, 4.07, 16.36], [-13.43, 2.71, 18.28], [-15.35, 4.07, 18.28], [0.0, 1.36, 18.28], [-15.33, 5.4, 20.17], [-13.38, 1.36, 20.17], [-13.46, 4.05, 20.25], [-13.51, 2.78, 22.28], [-0.11, 4.01, 22.18], [-15.27, 1.31, 21.94], [-0.05, 5.34, 24.0], [-14.39, 1.86, 24.27], [-13.19, 4.56, 23.92], [-7.86, 4.77, 43.6], [-12.17, 1.14, 43.43], [-9.41, 4.99, 43.14], [-10.15, 1.09, 43.19], [-10.12, 3.83, 42.08], [-9.63, 2.13, 41.89], [-12.21, 3.96, 41.91], [-7.88, 2.03, 41.71], [-10.43, 1.51, 40.46], [-9.69, 4.98, 40.28], [-12.19, 1.39, 40.29], [-7.53, 5.1, 40.11], [-7.53, 2.39, 38.91], [-12.19, 4.1, 38.72], [-9.68, 2.26, 38.7], [-10.44, 4.2, 38.54], [-7.89, 4.75, 37.32], [-12.24, 1.27, 37.16], [-9.63, 4.85, 37.14], [-10.09, 1.14, 36.96], [-10.09, 3.85, 35.75], [-9.63, 2.14, 35.57], [-12.24, 3.98, 35.55], [-7.89, 2.04, 35.38], [-10.45, 1.49, 34.17], [-9.68, 4.97, 34.0], [-12.19, 1.39, 33.98], [-7.53, 5.1, 33.8], [-7.53, 2.39, 32.59], [-12.19, 4.1, 32.41], [-9.68, 2.26, 32.39], [-10.44, 4.2, 32.23], [-7.89, 4.75, 31.01], [-12.24, 1.26, 30.87], [-9.63, 4.86, 30.82], [-10.1, 1.14, 30.63], [-10.08, 3.86, 29.42], [-9.62, 2.15, 29.25], [-12.25, 3.97, 29.3], [-7.87, 2.02, 29.07], [-10.42, 1.52, 27.83], [-9.64, 5.04, 27.64], [-12.17, 1.41, 27.71], [-7.54, 5.09, 27.45], [-7.52, 2.35, 26.3], [-12.03, 3.99, 26.46], [-9.63, 2.47, 26.08], [-10.52, 4.32, 25.88], [-12.97, 4.77, 43.6], [-1.94, 1.14, 43.43], [-14.52, 4.99, 43.14], [-15.26, 1.09, 43.19], [-15.23, 3.83, 42.08], [-14.74, 2.13, 41.89], [-1.97, 3.96, 41.91], [-12.99, 2.03, 41.71], [-0.2, 1.51, 40.46], [-14.8, 4.98, 40.28], [-1.95, 1.39, 40.29], [-12.64, 5.1, 40.11], [-12.65, 2.39, 38.91], [-1.96, 4.1, 38.72], [-14.8, 2.26, 38.7], [-0.21, 4.2, 38.54], [-13.0, 4.75, 37.32], [-2.01, 1.27, 37.16], [-14.75, 4.85, 37.14], [-15.21, 1.14, 36.96], [-15.21, 3.85, 35.75], [-14.75, 2.14, 35.57], [-2.01, 3.98, 35.55], [-13.0, 2.04, 35.38], [-0.21, 1.49, 34.17], [-14.8, 4.97, 34.0], [-1.96, 1.39, 33.98], [-12.65, 5.1, 33.8], [-12.64, 2.39, 32.59], [-1.96, 4.1, 32.41], [-14.8, 2.26, 32.39], [-0.21, 4.2, 32.23], [-13.0, 4.75, 31.01], [-2.0, 1.25, 30.86], [-14.76, 4.85, 30.82], [-15.21, 1.13, 30.64], [-15.21, 3.84, 29.45], [-14.76, 2.14, 29.25], [-2.04, 3.96, 29.22], [-12.99, 2.03, 29.11], [-0.2, 1.5, 27.84], [-14.82, 4.99, 27.69], [-1.96, 1.37, 27.66], [-12.69, 5.14, 27.52], [-12.63, 2.43, 26.4], [-1.8, 3.95, 26.25], [-14.67, 2.41, 26.09], [-0.17, 4.2, 26.0], [-2.74, 4.77, 43.6], [-7.05, 1.14, 43.43], [-4.29, 4.99, 43.14], [-5.03, 1.09, 43.19], [-5.0, 3.83, 42.08], [-4.51, 2.13, 41.89], [-7.09, 3.96, 41.91], [-2.76, 2.03, 41.71], [-5.32, 1.51, 40.46], [-4.57, 4.98, 40.28], [-7.07, 1.39, 40.29], [-2.41, 5.1, 40.11], [-2.42, 2.39, 38.91], [-7.08, 4.1, 38.72], [-4.57, 2.26, 38.7], [-5.33, 4.2, 38.54], [-2.77, 4.75, 37.32], [-7.12, 1.27, 37.16], [-4.52, 4.85, 37.14], [-4.97, 1.14, 36.96], [-4.97, 3.85, 35.75], [-4.52, 2.14, 35.57], [-7.13, 3.98, 35.55], [-2.77, 2.04, 35.38], [-5.33, 1.49, 34.17], [-4.57, 4.97, 34.0], [-7.08, 1.39, 33.98], [-2.41, 5.1, 33.8], [-2.41, 2.39, 32.59], [-7.08, 4.1, 32.41], [-4.57, 2.26, 32.39], [-5.33, 4.2, 32.23], [-2.77, 4.75, 31.01], [-7.11, 1.26, 30.85], [-4.52, 4.86, 30.82], [-4.99, 1.13, 30.64], [-4.96, 3.85, 29.42], [-4.5, 2.13, 29.25], [-7.11, 3.97, 29.24], [-2.76, 1.98, 29.1], [-5.31, 1.51, 27.83], [-4.55, 5.01, 27.61], [-7.05, 1.37, 27.67], [-2.45, 5.1, 27.42], [-2.5, 2.4, 26.39], [-6.93, 3.99, 26.21], [-4.54, 2.47, 26.09], [-5.32, 4.33, 25.82]], "largest_force_eV_per_A": 0.067}, "notes_on_the_results": {"warnings": ["The joined cell has rearranged, moving an atom of F in CaF₂ by 2.3 Å, and another search could end elsewhere.", "The crystals have begun to react or mix, and the values include that. These atoms have lost at least half of their shortest bonds to their own crystal, and are bonded to the other: 1 F of CaF₂ (from Ca to Si)."]}, "run_times": ["structure search with the learned potential PET-MAD and D3 (264 atoms): 1,200 s on 16 vCPUs (AMD EPYC).", "r²SCAN+rVV10 potentials and edges of a bulk crystal in our DFT code, 2 runs (3 to 16 atoms): 6 to 9 s each on 16 vCPUs (AMD EPYC, Intel Xeon).", "HSE06 band edges of a bulk crystal in our DFT code, 2 runs (3 to 16 atoms): 5 to 16 s each on 16 vCPUs (AMD EPYC, Intel Xeon).", "r²SCAN+rVV10 relaxation of a slab in our DFT code, 5 runs (120 to 264 atoms): 104 to 2,607 s each on 16 vCPUs (AMD EPYC, Intel Xeon).", "r²SCAN+rVV10 single point of a slab in our DFT code, 5 runs (120 to 264 atoms): 51 to 365 s each on 16 vCPUs (AMD EPYC, Intel Xeon)."]}